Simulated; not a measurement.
{"material": "Pnma SnS(100) on R-3m Tl₂O(0001)", "family": "junctions of semiconductors and insulators", "design": {"substrate": "Tl2O", "film": "SnS", "fit": 1}, "method": "One abrupt interface between two stoichiometric slabs in vacuum, at 0 K, with the film strained to the substrate. Indices are on the axes of each space group's standard setting. Each crystal was relaxed beforehand in r²SCAN+rVV10 in VASP. The learned potential PET-MAD ranked its faces and endings, and with D3 chose the arrangement, and but for magnetic metals and some other magnets set the film's thinning and inner displacements and each slab's far face, which DFT holds as they are. r²SCAN+rVV10 in our DFT code (PAW, 480 eV, dipole correction) relaxed up to 6 Å on each side of the interface, and the same atoms of each slab alone, for up to three pairs of endings. The values are those of the pair with the highest work of separation less the cost of its two cuts, which is the potential's less what the bare slabs gain in DFT. Band edges are those of the unstrained bulk crystals in HSE06, plus any spin–orbit shift from r²SCAN in VASP, lined up by the atoms' potentials in each slab's middle, and followed to the interface along any field there.", "check_against_measurements": {"summary": "The valence offsets were compared with published measurements on 103 pairs, whatever face was measured, and the conduction offsets on 40, many of them derived from measured gaps. They were 0.91 and 0.93 eV off (root mean square). Half of the valence offsets were within 0.38 eV, but 19 missed by over 1 eV, and the worst by 3.9 eV. Sorted afterwards, those with a face that is said to be made neutral by a partly filled plane, or with a warning of a field, did no better than predicting no change, and those with a gap of over 6 eV were about 1.2 eV off. The work and the dipole are unchecked. About a fifth of the library was added after this comparison: most of its magnets, ordered alloys and semimetals, every crystal of over 24 atoms, and those with Pr, Nd or a noble gas.", "properties": {"valence offset": {"bar": "missed, with a mean error in a change of 0.92 eV, against a bar of 0.35 and 1.76 for predicting no change", "least_change_taken_as_resolved": "0.95 eV"}, "conduction offset": {"bar": "missed, with a mean error in a change of 0.70 eV, against a bar of 0.35 and 1.42 for predicting no change", "least_change_taken_as_resolved": "0.95 eV"}}}, "known_limit": "Our DFT code often warns that a k-mesh, which is shifted off Γ, lacks the crystal's symmetry. For 107 bulk crystals with that warning, the HSE06 gaps were within 0.1 eV of VASP's. Its effect on the slabs is untested.", "warnings": ["Nothing tests how far the two crystals would react in time, or whether this interface could be grown. Other faces, endings or oxygen contents can give very different values."], "substrate": {"formula": "Tl2O", "space_group": "R-3m", "lattice_lengths_A": [3.512, 3.512, 38.201], "face": "(0001)", "cells_in_the_ending": 1, "outer_planes_before_relaxing": "Tl, O at 1.5 Å", "on_the_relaxed_bare_face": "each element's outermost atom lies at a depth of 0.0 Å for Tl and 1.5 Å for O", "hse06_gap_eV": 0.96, "r2scan_rvv10_gap_without_spin_orbit_coupling_eV": 0.79, "spin_orbit_coupling_included": true, "bare_ionisation_energy_eV": 5.11, "bare_electron_affinity_eV": 4.15}, "film": {"formula": "SnS", "space_group": "Pnma", "lattice_lengths_A": [11.164, 3.962, 4.426], "face": "(100)", "cells_in_the_ending": 1, "outer_planes_before_relaxing": "Sn, S at 0.3 Å, S at 2.6 Å, Sn at 2.9 Å", "on_the_relaxed_bare_face": "each element's outermost atom lies at a depth of 0.0 Å for Sn and 0.3 Å for S", "note": "The lattice lengths are the unstrained crystal's, and the bare levels the strained film's.", "hse06_gap_eV": 1.23, "r2scan_rvv10_gap_without_spin_orbit_coupling_eV": 1.05, "spin_orbit_coupling_included": true, "bare_ionisation_energy_eV": 4.82, "bare_electron_affinity_eV": 3.6}, "fit": "4 cells of SnS(100) on 7 of Tl₂O(0001), with [021] along [41-50], in 74.8 Å² and 148 atoms; the film is strained by +5.0% and +1.6% in the plane and −2.5% along its normal", "values": {"valence_offset_eV": 0.34, "conduction_offset_eV": 0.61, "work_of_separation_J_per_m2": 0.37, "shortest_distance_across_A": 3.55, "interface_dipole_eV": 0.05, "alignment": "staggered (type II), with the lower conduction edge in Tl₂O and the higher valence edge in SnS"}, "standard_errors": {"interface_dipole_eV": 0.02, "shortest_distance_across_A": 0.01}, "definitions": {"valence_offset_eV": "The film's valence edge less the substrate's.", "conduction_offset_eV": "The film's conduction edge less the substrate's.", "work_of_separation_J_per_m2": "The energy to part the interface into two relaxed slabs, with the film still strained.", "shortest_distance_across_A": "The shortest distance between an atom of the substrate and one of the film.", "interface_dipole_eV": "How far joining raises the film's levels against the substrate's, from where a common vacuum level puts them.", "standard_errors": "Rough allowances for tied endings, a field in a slab, charge in r²SCAN's bands or a semimetal's gap on the k-mesh. They aren't statistical, and leave out the method's own error."}, "search": ["the learned potential PET-MAD, with D3's dispersion, relaxed 32 placings of 2 pairs of endings, and has a work of separation of 0.32 J/m² for this one", "Tl₂O ends, before relaxing and in one cell of its face, in Tl, O at 1.5 Å", "SnS ends, before relaxing and in one cell of its face, in Sn, S at 0.3 Å, S at 2.6 Å, Sn at 2.9 Å"], "other_endings": ["in the same DFT with Tl₂O ending in another arrangement of the same planes, which ranks 0.00 J/m² behind: valence offset +0.34 eV, conduction offset +0.61 eV, dipole +0.09 eV and work of separation 0.37 J/m², with a bare ionisation energy of 5.08 eV for Tl₂O and Sn–Tl nearest across (its joined cell's furthest atom, of O, moved 0.10 Å)", "another pair of endings ties with the first, in this ranking or in the potential's alone, so its values could have come first"], "bonding": "shortest distance across 3.55 Å (Sn–Tl, the film's atom first); contacts within 1.17 times their covalent radii and 0.7 Å of both atoms' shortest: none", "structure": {"cell_A": [[-1.756, 9.126, 0.0], [-7.025, -6.084, 0.0], [0.0, 0.0, 60.48]], "symbols": "Tl O Tl Tl O Tl Tl O Tl Tl O Tl Tl O Tl Tl O Tl Tl O Tl Tl O Tl Tl O Tl Tl O Tl Tl O Tl Tl O Tl Tl O Tl Tl O Tl Tl O Tl Tl O Tl Tl O Tl Tl O Tl Tl O Tl Tl O Tl Tl O Tl Tl O Tl Tl O Tl Tl O Tl Tl O Tl Tl O Tl Tl O Tl Tl O Tl Sn S S Sn Sn S S Sn Sn S S Sn Sn S S Sn Sn S S Sn Sn S S Sn Sn S S Sn Sn S S Sn Sn S S Sn Sn S S Sn Sn S S Sn Sn S S Sn Sn S S Sn Sn S S Sn Sn S S Sn Sn S S Sn", "substrate_atoms": 84, "positions_from_the_learned_potential_A": [[-3.51, -2.03, 7.9], [-3.52, -0.0, 9.4], [-5.27, -1.01, 10.92], [-3.51, -0.0, 14.26], [-5.27, -1.01, 15.77], [-3.51, -2.03, 17.28], [-5.27, -3.04, 20.63], [-5.27, -1.01, 22.14], [-3.51, -2.03, 23.66], [-5.25, -1.01, 26.99], [-3.52, -2.01, 28.52], [-3.51, 0.01, 30.03], [-5.27, 1.01, 7.9], [-5.27, 3.04, 9.4], [-7.02, 2.03, 10.92], [-5.27, 3.04, 14.26], [-7.02, 2.03, 15.77], [-5.27, 1.01, 17.28], [-7.02, 0.0, 20.63], [-7.02, 2.03, 22.14], [-5.27, 1.01, 23.66], [-7.02, 2.03, 27.0], [-5.26, 1.03, 28.49], [-5.25, 3.04, 30.01], [-1.76, 1.01, 7.9], [-1.76, 3.04, 9.4], [-3.51, 2.03, 10.92], [-1.76, 3.04, 14.26], [-3.51, 2.03, 15.77], [-1.76, 1.01, 17.28], [-3.51, 0.0, 20.63], [-3.51, 2.03, 22.14], [-1.76, 1.01, 23.66], [-3.5, 2.04, 27.0], [-1.77, 1.05, 28.51], [-1.74, 3.07, 30.0], [-3.51, 4.05, 7.9], [-3.52, 6.08, 9.4], [-5.27, 5.07, 10.92], [-3.51, 6.08, 14.26], [-5.27, 5.07, 15.77], [-3.51, 4.06, 17.28], [-5.27, 3.04, 20.63], [-5.27, 5.07, 22.14], [-3.51, 4.06, 23.66], [-5.26, 5.08, 27.02], [-3.52, 4.08, 28.53], [-3.51, 6.1, 30.06], [-7.03, 4.05, 7.9], [-5.27, -3.05, 9.4], [-7.02, -4.06, 10.92], [-5.27, -3.04, 14.26], [-7.02, -4.06, 15.77], [-7.02, 4.06, 17.28], [-8.78, 3.04, 20.63], [-7.02, -4.06, 22.14], [-7.02, 4.06, 23.66], [-7.02, -4.06, 27.0], [-7.01, 4.04, 28.5], [-5.28, -3.06, 30.02], [-7.03, -2.03, 7.9], [-7.03, -0.0, 9.4], [-1.76, 5.07, 10.92], [-7.02, -0.0, 14.26], [-1.76, 5.07, 15.77], [-7.02, -2.03, 17.28], [-1.76, 3.04, 20.63], [-1.76, 5.07, 22.14], [-7.02, -2.03, 23.66], [-1.76, 5.08, 26.99], [-7.02, -2.02, 28.47], [-6.99, 0.0, 29.97], [-1.76, 7.09, 7.9], [-0.01, -0.0, 9.4], [-1.76, -1.01, 10.92], [-0.0, -0.0, 14.26], [-1.76, -1.01, 15.77], [-1.76, 7.1, 17.28], [-3.51, 6.08, 20.63], [-1.76, -1.01, 22.14], [-1.76, 7.1, 23.66], [-1.76, -1.01, 27.02], [-1.76, 7.09, 28.52], [-0.01, 0.01, 30.04], [-4.16, 0.23, 52.58], [-5.11, 2.69, 52.23], [-3.58, 0.03, 50.05], [-5.71, 2.9, 49.7], [-5.18, 0.58, 47.14], [-7.31, 3.46, 46.78], [-5.78, 0.8, 44.58], [-6.72, 3.25, 44.21], [-4.22, 0.25, 41.69], [-5.15, 2.7, 41.33], [-3.62, 0.04, 39.12], [-5.75, 2.91, 38.76], [-5.22, 0.59, 36.18], [-7.32, 3.45, 35.85], [-5.8, 0.78, 33.63], [-6.73, 3.26, 33.3], [-5.47, -3.57, 52.58], [-6.43, -1.11, 52.23], [-4.9, -3.77, 50.05], [-7.02, -0.91, 49.7], [-6.49, -3.22, 47.14], [-1.6, 5.74, 46.78], [-7.1, -3.0, 44.58], [-8.03, -0.55, 44.21], [-5.53, -3.55, 41.69], [-6.47, -1.1, 41.33], [-4.94, -3.76, 39.12], [-7.07, -0.89, 38.76], [-6.53, -3.21, 36.17], [-1.61, 5.73, 35.88], [-7.11, -3.02, 33.62], [-1.08, 5.53, 33.32], [-2.84, 4.03, 52.58], [-3.79, 6.49, 52.23], [-2.27, 3.84, 50.05], [-4.39, 6.7, 49.7], [-3.86, 4.39, 47.14], [-4.24, -1.86, 46.78], [-4.46, 4.61, 44.58], [-3.64, -2.07, 44.21], [-2.9, 4.05, 41.69], [-3.84, 6.5, 41.33], [-2.3, 3.84, 39.12], [-4.43, 6.71, 38.76], [-3.89, 4.39, 36.21], [-4.26, -1.87, 35.84], [-4.44, 4.58, 33.65], [-3.63, -2.08, 33.31], [-1.52, 7.83, 52.58], [-0.72, 1.17, 52.23], [-7.97, 1.56, 50.05], [-1.32, 1.37, 49.7], [-2.54, 8.19, 47.14], [-2.92, 1.94, 46.78], [-1.39, -0.72, 44.58], [-2.33, 1.73, 44.21], [-1.58, 7.86, 41.69], [-0.76, 1.18, 41.33], [-8.01, 1.56, 39.12], [-1.36, 1.39, 38.76], [-2.56, 8.19, 36.21], [-2.94, 1.92, 35.86], [-1.36, -0.74, 33.65], [-2.37, 1.72, 33.32]], "relaxed_positions_A": [[-3.51, -2.03, 7.9], [-3.52, -0.0, 9.4], [-5.27, -1.01, 10.92], [-3.51, 0.0, 14.26], [-5.27, -1.01, 15.77], [-3.51, -2.03, 17.28], [-5.27, -3.04, 20.63], [-5.27, -1.01, 22.14], [-3.51, -2.03, 23.66], [-5.24, -1.02, 27.0], [-3.51, -2.02, 28.54], [-3.51, 0.0, 30.04], [-5.27, 1.01, 7.9], [-5.27, 3.04, 9.4], [-7.02, 2.03, 10.92], [-5.27, 3.04, 14.26], [-7.02, 2.03, 15.77], [-5.27, 1.01, 17.28], [-7.02, 0.0, 20.63], [-7.02, 2.03, 22.14], [-5.27, 1.01, 23.66], [-7.02, 2.03, 27.01], [-5.25, 1.02, 28.49], [-5.24, 3.03, 30.02], [-1.76, 1.01, 7.9], [-1.76, 3.04, 9.4], [-3.51, 2.03, 10.92], [-1.76, 3.04, 14.26], [-3.51, 2.03, 15.77], [-1.76, 1.01, 17.28], [-3.51, 0.0, 20.63], [-3.51, 2.03, 22.14], [-1.76, 1.01, 23.66], [-3.49, 2.04, 27.01], [-1.76, 1.04, 28.53], [-1.73, 3.07, 30.01], [-3.51, 4.05, 7.9], [-3.52, 6.08, 9.4], [-5.27, 5.07, 10.92], [-3.51, 6.08, 14.26], [-5.27, 5.07, 15.77], [-3.51, 4.06, 17.28], [-5.27, 3.04, 20.63], [-5.27, 5.07, 22.14], [-3.51, 4.06, 23.66], [-5.25, 5.08, 27.03], [-3.51, 4.07, 28.54], [-3.5, 6.09, 30.07], [-7.03, 4.05, 7.9], [-5.27, -3.05, 9.4], [-7.02, -4.06, 10.92], [-5.27, -3.04, 14.26], [-7.02, -4.06, 15.77], [-7.02, 4.06, 17.28], [-8.78, 3.04, 20.63], [-7.02, -4.06, 22.14], [-7.02, 4.06, 23.66], [-7.0, -4.07, 27.01], [-7.0, 4.03, 28.53], [-5.28, -3.07, 30.04], [-7.03, -2.03, 7.9], [-7.03, -0.0, 9.4], [-1.76, 5.07, 10.92], [-7.02, 0.0, 14.26], [-1.76, 5.07, 15.77], [-7.02, -2.03, 17.28], [-1.76, 3.04, 20.63], [-1.76, 5.07, 22.14], [-7.02, -2.03, 23.66], [-1.75, 5.08, 27.01], [-7.0, -2.02, 28.48], [-6.98, -0.0, 29.98], [-1.76, 7.09, 7.9], [-0.01, -0.0, 9.4], [-1.76, -1.01, 10.92], [0.0, 0.0, 14.26], [-1.76, -1.01, 15.77], [-1.76, 7.1, 17.28], [-3.51, 6.08, 20.63], [-1.76, -1.01, 22.14], [-1.76, 7.1, 23.66], [-1.74, -1.01, 27.04], [-1.75, 7.09, 28.54], [-0.0, -0.0, 30.06], [-4.18, 0.23, 52.52], [-5.14, 2.69, 52.17], [-3.61, 0.04, 49.99], [-5.73, 2.9, 49.64], [-5.2, 0.59, 47.08], [-7.34, 3.46, 46.72], [-5.8, 0.8, 44.52], [-6.74, 3.25, 44.15], [-4.24, 0.25, 41.63], [-5.18, 2.7, 41.27], [-3.65, 0.04, 39.06], [-5.78, 2.91, 38.7], [-5.22, 0.58, 36.17], [-7.32, 3.45, 35.83], [-5.8, 0.78, 33.61], [-6.73, 3.25, 33.29], [-5.5, -3.57, 52.52], [-6.45, -1.11, 52.17], [-4.93, -3.77, 49.99], [-7.05, -0.91, 49.64], [-6.52, -3.22, 47.08], [-1.63, 5.74, 46.72], [-7.12, -3.0, 44.52], [-8.06, -0.55, 44.15], [-5.56, -3.55, 41.63], [-6.5, -1.1, 41.27], [-4.96, -3.76, 39.06], [-7.09, -0.89, 38.7], [-6.53, -3.22, 36.16], [-1.61, 5.73, 35.85], [-7.12, -3.02, 33.6], [-1.07, 5.53, 33.31], [-2.86, 4.03, 52.52], [-3.82, 6.49, 52.17], [-2.29, 3.84, 49.99], [-4.42, 6.7, 49.64], [-3.89, 4.39, 47.08], [-4.26, -1.86, 46.72], [-4.49, 4.61, 44.52], [-3.67, -2.07, 44.15], [-2.93, 4.05, 41.63], [-3.86, 6.5, 41.27], [-2.33, 3.84, 39.06], [-4.46, 6.71, 38.7], [-3.88, 4.38, 36.19], [-4.26, -1.88, 35.82], [-4.44, 4.58, 33.63], [-3.63, -2.08, 33.29], [-1.55, 7.84, 52.52], [-0.75, 1.17, 52.17], [-8.0, 1.56, 49.99], [-1.34, 1.38, 49.64], [-2.57, 8.19, 47.08], [-2.94, 1.94, 46.72], [-1.41, -0.72, 44.52], [-2.35, 1.73, 44.15], [-1.61, 7.86, 41.63], [-0.79, 1.18, 41.27], [-8.04, 1.56, 39.06], [-1.39, 1.39, 38.7], [-2.56, 8.19, 36.19], [-2.94, 1.92, 35.85], [-1.37, -0.74, 33.63], [-2.37, 1.72, 33.31]], "largest_force_eV_per_A": 0.026}, "run_times": ["structure search with the learned potential PET-MAD and D3 (148 atoms): 166 s on 16 vCPUs (AMD EPYC).", "r²SCAN+rVV10 potentials and edges of a bulk crystal in our DFT code, 2 runs (6 to 8 atoms): 8 to 14 s each on 16 vCPUs (Intel Xeon).", "HSE06 band edges of a bulk crystal in our DFT code, 2 runs (6 to 8 atoms): 8 to 20 s each on 16 vCPUs (AMD EPYC, Intel Xeon).", "r²SCAN+rVV10 relaxation of a slab in our DFT code, 5 runs (64 to 148 atoms): 45 to 395 s each on 16 vCPUs (Intel Xeon).", "r²SCAN+rVV10 single point of a slab in our DFT code, 2 runs (148 atoms): 232 to 258 s each on 60 vCPUs (Intel Xeon).", "r²SCAN+rVV10 single point of a slab in our DFT code, 3 runs (64 to 84 atoms): 73 to 304 s each on 16 vCPUs (Intel Xeon)."]}